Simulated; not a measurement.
{"series": "Adsorption of the methylaluminium chlorides on bare α-quartz SiO₂(0001), closed by siloxane bridges", "what_changes": "the number of Cl", "about": "These values are gathered from the members' own records, and the series may have further members that aren't given here. A pair of members is compared in the methods that have both. The methods disagree on it if two put it in opposite orders, each by more than any stated margin, and it's otherwise too close to tell if one is within that margin. Signs are counted likewise. A percentage is null where the mean size is within the margin. Agreement between methods doesn't show that they're right.", "quantities": [{"quantity": "adsorption energy, in eV", "methods_and_checks": ["Plane-wave PAW DFT, with one adsorbate in a periodic slab's cell. A learned potential proposed the poses, r²SCAN+rVV10 relaxed the best, and the other functionals took its lowest structure, which they relaxed again on metals and left as it was elsewhere, so another form may be lower in them. Each value is for the lowest structure found in which the adsorbate stays whole, counted from the clean slab and the free adsorbate, and is negative for binding. A member that reacted in every start, or in effect in its lowest structure, is missing. Reactions weren't searched for and no barrier was calculated, so a member with no remark on a lower product may be only metastable too. Members can also differ in their cell, as each one's coverage shows, and unlike surfaces in their slab's thickness and in how fully they're ended."], "members": [{"member": "AlMe3", "note": "0.7 per nm²; Al partly bonded to the surface's O at 2.34 Å; counted from the monomer, though its vapour can be largely dimers; its class is unchecked against measurements", "r²SCAN+rVV10": -0.57, "rev-vdW-DF2": -0.46, "RPBE-D3": -0.45, "HSE06-D3": -0.62, "ωB97M-V": -0.61}, {"member": "AlMe2Cl", "note": "0.7 per nm²; Al bonded to the surface's O at 2.25 Å; counted from the monomer, though its vapour can be largely dimers; its class is unchecked against measurements", "r²SCAN+rVV10": -0.6, "rev-vdW-DF2": -0.48, "RPBE-D3": -0.46, "HSE06-D3": -0.67, "ωB97M-V": -0.65}, {"member": "AlCl3", "note": "0.7 per nm²; Al bonded to the surface's O at 2.06 Å; counted from the monomer, though its vapour can be largely dimers; its class is unchecked against measurements", "r²SCAN+rVV10": -0.75, "rev-vdW-DF2": -0.59, "RPBE-D3": -0.56, "HSE06-D3": -0.84, "ωB97M-V": -0.79}], "agreement": {"margin": 0.05, "all methods": {"on_each_member's_sign": {"agree": 3, "disagree": 0}, "on_each_pair's_order": {"agree": 2, "disagree": 0, "too_close_to_tell": 1}}, "rev-vdW-DF2 against r²SCAN+rVV10": {"on_each_member's_sign": {"agree": 3, "disagree": 0}, "on_each_pair's_order": {"agree": 2, "disagree": 0, "too_close_to_tell": 1}, "mean_difference": 0.13, "mean_absolute_difference_as_percent_of_the_mean_size": 20.3, "mean_absolute_difference_in_changes_between_members_as_percent_of_their_mean_size": 27.8}, "RPBE-D3 against r²SCAN+rVV10": {"on_each_member's_sign": {"agree": 3, "disagree": 0}, "on_each_pair's_order": {"agree": 2, "disagree": 0, "too_close_to_tell": 1}, "mean_difference": 0.15, "mean_absolute_difference_as_percent_of_the_mean_size": 23.4, "mean_absolute_difference_in_changes_between_members_as_percent_of_their_mean_size": 38.9}, "HSE06-D3 against r²SCAN+rVV10": {"on_each_member's_sign": {"agree": 3, "disagree": 0}, "on_each_pair's_order": {"agree": 2, "disagree": 0, "too_close_to_tell": 1}, "mean_difference": -0.07, "mean_absolute_difference_as_percent_of_the_mean_size": 10.9, "mean_absolute_difference_in_changes_between_members_as_percent_of_their_mean_size": 22.2}, "ωB97M-V against r²SCAN+rVV10": {"on_each_member's_sign": {"agree": 3, "disagree": 0}, "on_each_pair's_order": {"agree": 2, "disagree": 0, "too_close_to_tell": 1}, "mean_difference": -0.0433, "mean_absolute_difference_as_percent_of_the_mean_size": 6.8, "mean_absolute_difference_in_changes_between_members_as_percent_of_their_mean_size": 5.6}}}]}